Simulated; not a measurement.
{"subject": "Diffusion of Pd in place of Al, with one Al vacancy, along the Σ5 (210)[001] symmetric tilt boundary of Al3Sc (L12)", "series": ["Vacancies, alone or with a guest, diffusing along the Σ5 (210)[001] symmetric tilt boundary of Al3Sc (L12), in which the moving element changes", "Diffusion of Pd in place of Al, with one Al vacancy, along grain boundaries of Al3Sc (L12), in which the boundary changes"], "method": "Plane-wave PAW r²SCAN, at a cutoff of 390 eV, with no spin–orbit coupling, zero-point energy, tunnelling or entropy. The periodic cell has 168 sites and one defect, 9.1 Å from its images. Its size is fixed, as are the atoms at its second boundary, 13.2 Å away. The perfect crystal's cell has 108 sites, and meshes that are about as dense. A learned potential proposed the defect's forms and the hops between them, some of several atoms at once, within about 4.5 Å of the boundary. An optimiser of ours then relaxed on r²SCAN's forces the forms that might be lowest, and the forms and saddles of the lowest routes, aiming at 0.03 eV/Å, on 3 k-points and with a Gaussian smearing of 0.25 eV. Those runs had no spin. It passed by those of the host's hops that the potential, corrected by the case's DFT results, put about 0.3 eV or more under their route's top. Hops in which atoms pass from site to site in a ring round the cell, or that take an antisite about half its width from the rest of the defect, were left out. Each relaxed hop was traced from end to end, in steps that move no atom by more than about 1 Å, so a short one may have no points but its ends and its top. No frequencies were calculated. Each energy is a single point on 18 k-points, with a search for lower electronic states, extrapolated from a smearing of 0.15 eV. There the program solves a few k-points and interpolates to the rest, and the search's trials take a coarser mesh. The other methods are such single points on r²SCAN's deciding structures, on 18 k-points, scaled to their own volume of Al3Sc: PBEsol (360 eV, lengths × 0.9961) and RPBE (360 eV, lengths × 1.0128). Lengths, charges and moments are r²SCAN's. A route is a chain of hops that carries Pd on without end, at least partly along the named direction, and its migration barrier is its highest point over that defect's lowest form. A guest and its vacancy or extra atom travel together, within about half the cell's width, so routes on which they part are left out. Of the host's atoms only Al was sent from site to site, so forms and routes with antisites weren't sought, though any that turned up count. They could raise or lower the barrier. Each migration barrier counts from the lowest state in its own cell, so where the boundary binds the mover it can have a higher one than the crystal and still carry more.", "known_errors": "In random cases without a gap, a second search, twice as hard and on another potential, changed the easiest direction's value by 0.03 eV on average (2% of the mean value), and by over 0.1 eV in 4 of 32, and the other direction's by 0.02 eV on average (1% of the mean value), and by over 0.1 eV in 3 of 32. In tests, mostly of metals' grain boundaries, a new search in a cell of about twice the area changed the easiest direction's value by 0.15 eV on average (8% of the mean value), and by over 0.1 eV in 7 of 12, and the other direction's by 0.13 eV on average (6% of the mean value), and by over 0.1 eV in 3 of 11. One ordered boundary or interface at 0 K isn't a real one, which is more disordered and has many routes. ", "lab_check": "Too few measurements could be compared to pass or fail our migration barriers in conducting compounds. The mean error of r²SCAN was 1.56 eV for 3 loosely measured activation energies of guests in films of TiN (205% of their size, with all of ours too high). Such measurements disagree widely, and a film may have open gaps between its grains.", "clean_boundary": {"method": "r²SCAN", "crystal": "L12", "sigma": 5, "disorientation_deg": 36.87, "energy_J_m2": 0.9, "excess_volume_A": 0.41, "work_of_separation_J_m2": 2.28, "roomiest_hole_radius_A": 2.34, "roomiest_hole_radius_in_the_bulk_A": 2.04, "repeat_in_coincidence_cells": 1, "found_by": "A search of 1,721 trials on interatomic potentials, ranked by the learned PET-MAD, varied the grains' slide, the boundary's number of atoms and its repeat, at the crystal's composition. r²SCAN relaxed the lowest candidates, and this is the lowest of those that ended soundly, or the simplest that ties with it. Another form lies within 3% of its energy."}, "in_the_perfect_crystal": [{"defect": "Pd in place of Al, with one Al vacancy", "searched": {"PET-MAD": {"starts": 30, "forms": 9, "paths": 21}, "r²SCAN": {"forms": 9, "paths": 3, "further_tops_looked_at": 3}}, "forms": [{"form": "A", "Pd": {"neighbours_A": {"Al": [2.79, 2.8, 2.8, 2.81, 2.81, 2.81, 2.82, 2.82], "Sc": [2.95, 2.95, 2.96, 2.96]}, "next_atom_beyond_those_A": 4.07, "Voronoi_volume_A3": 16.4, "from_the_nearest_Al_site_A": 0.01, "Bader_charge_e": -1.84}, "emptiest_Al_site_before_it_was_emptied": {"neighbours_A": {"Sc": [2.89, 2.89, 2.89, 2.89], "Al": [2.89, 2.89, 2.89, 2.89, 2.89, 2.89, 2.89, 2.89]}, "next_atom_beyond_those_A": 4.09, "Voronoi_volume_A3": 17.1}, "nearest_atom_to_that_site_now_A": 2.85, "Pd_to_that_A": 7.64, "over_the_lowest_form_eV": {"r²SCAN": 0.0}}, {"form": "B", "Pd": {"neighbours_A": {"Al": [2.8, 2.8, 2.8, 2.8, 2.81, 2.81, 2.81, 2.81], "Sc": [2.95, 2.95, 2.96, 2.96]}, "next_atom_beyond_those_A": 4.07, "Voronoi_volume_A3": 16.4, "from_the_nearest_Al_site_A": 0.01, "Bader_charge_e": -1.86}, "emptiest_Al_site_before_it_was_emptied": {"neighbours_A": {"Sc": [2.89, 2.89, 2.89, 2.89], "Al": [2.89, 2.89, 2.89, 2.89, 2.89, 2.89, 2.89, 2.89]}, "next_atom_beyond_those_A": 4.09, "Voronoi_volume_A3": 17.1}, "nearest_atom_to_that_site_now_A": 2.85, "Pd_to_that_A": 5.77, "over_the_lowest_form_eV": {"r²SCAN": 0.02}}, {"form": "C", "Pd": {"neighbours_A": {"Al": [2.79, 2.79, 2.8, 2.8, 2.81, 2.81, 2.81, 2.84], "Sc": [2.95, 2.95, 2.96, 2.96]}, "next_atom_beyond_those_A": 4.07, "Voronoi_volume_A3": 16.4, "from_the_nearest_Al_site_A": 0.02, "Bader_charge_e": -1.85}, "emptiest_Al_site_before_it_was_emptied": {"neighbours_A": {"Sc": [2.89, 2.89, 2.89, 2.89], "Al": [2.89, 2.89, 2.89, 2.89, 2.89, 2.89, 2.89, 2.89]}, "next_atom_beyond_those_A": 4.09, "Voronoi_volume_A3": 17.1}, "nearest_atom_to_that_site_now_A": 2.85, "Pd_to_that_A": 5.02, "over_the_lowest_form_eV": {"r²SCAN": 0.05}}, {"form": "D", "Pd": {"neighbours_A": {"Al": [2.72, 2.76, 2.76, 2.8, 2.8, 2.81, 2.82], "Sc": [2.9, 2.91, 2.97, 2.97]}, "next_atom_beyond_those_A": 4.01, "Voronoi_volume_A3": 17.3, "from_the_nearest_Al_site_A": 0.11, "Bader_charge_e": -1.87}, "emptiest_Al_site_before_it_was_emptied": {"neighbours_A": {"Sc": [2.89, 2.89, 2.89, 2.89], "Al": [2.89, 2.89, 2.89, 2.89, 2.89, 2.89, 2.89, 2.89]}, "next_atom_beyond_those_A": 4.09, "Voronoi_volume_A3": 17.1}, "nearest_atom_to_that_site_now_A": 2.78, "Pd_to_that_A": 3.0, "over_the_lowest_form_eV": {"r²SCAN": 0.23}}], "main_hops": [{"hop": 1, "between_forms": ["C", "D"], "atoms_that_move_A": [["Al", 2.89]], "Al_at_the_top": {"neighbours_A": {"Al": [2.54, 2.54, 2.92, 2.95], "Sc": [2.76, 2.77]}, "next_atom_beyond_those_A": 3.4, "Voronoi_volume_A3": 21.5, "Bader_charge_e": -0.73}, "top_over_its_two_ends_eV": {"r²SCAN": [1.19, 1.01]}, "top_over_the_lowest_form_eV": {"r²SCAN": 1.24}}, {"hop": 2, "between_forms": ["D", "D"], "atoms_that_move_A": [["Pd", 3.1]], "Pd_at_the_top": {"neighbours_A": {"Al": [2.42, 2.42, 2.49, 2.63]}, "next_atom_beyond_those_A": 2.98, "Voronoi_volume_A3": 20.3, "Bader_charge_e": -2.29}, "top_over_its_two_ends_eV": {"r²SCAN": [1.13, 1.13]}, "top_over_the_lowest_form_eV": {"r²SCAN": 1.36}}], "lowest_route_in_any_direction": {"hops_in_a_repeat": 8, "repeat_A": 4.09, "highest_hop": 2, "migration_barrier_eV": {"r²SCAN": 1.36, "PBEsol": 1.43, "RPBE": 1.21}}}], "at_the_boundary": [{"defect": "Pd in place of Al, with one Al vacancy", "searched": {"PET-MAD": {"starts": 131, "forms": 122, "paths": 358}, "r²SCAN": {"forms": 12, "paths": 5, "further_tops_looked_at": 2}}, "forms": [{"form": "A", "Pd": {"height_A": 0.22, "neighbours_A": {"Al": [2.47, 2.48, 2.55, 2.65, 2.65, 2.68]}, "next_atom_beyond_those_A": 3.12, "Voronoi_volume_A3": 17.4, "from_the_nearest_Al_site_A": 0.08}, "emptiest_Al_site_before_it_was_emptied": {"height_A": 1.26, "neighbours_A": {"Al": [2.56, 2.69, 2.75, 2.77, 2.77, 3.07], "Sc": [2.85, 2.85, 2.96, 2.96]}, "next_atom_beyond_those_A": 3.89, "Voronoi_volume_A3": 17.1}, "nearest_atom_to_that_site_now_A": 2.3, "Pd_to_that_A": 4.79, "over_the_lowest_form_eV": {"r²SCAN": 0.0}}, {"form": "B", "Pd": {"height_A": 0.24, "neighbours_A": {"Al": [2.47, 2.49, 2.57, 2.6, 2.64, 2.7]}, "next_atom_beyond_those_A": 3.09, "Voronoi_volume_A3": 17.4, "from_the_nearest_Al_site_A": 0.08}, "emptiest_Al_site_before_it_was_emptied": {"height_A": 0.22, "neighbours_A": {"Al": [2.56, 2.6, 2.69, 2.76, 2.76, 2.86], "Sc": [3.07, 3.07, 3.31, 3.31]}, "next_atom_beyond_those_A": 3.94, "Voronoi_volume_A3": 18.8}, "nearest_atom_to_that_site_now_A": 2.15, "Pd_to_that_A": 4.13, "over_the_lowest_form_eV": {"r²SCAN": 0.08}}, {"form": "C", "Pd": {"height_A": 1.22, "neighbours_A": {"Al": [2.5, 2.53, 2.62, 2.62, 2.62], "Sc": [2.84, 2.85, 2.93, 2.93]}, "next_atom_beyond_those_A": 3.75, "Voronoi_volume_A3": 15.9, "from_the_nearest_Al_site_A": 0.22}, "emptiest_Al_site_before_it_was_emptied": {"height_A": 2.25, "neighbours_A": {"Al": [2.6, 2.72, 2.72, 2.74, 2.75, 3.07], "Sc": [2.88, 2.88, 2.92, 2.92]}, "next_atom_beyond_those_A": 3.82, "Voronoi_volume_A3": 17.2}, "nearest_atom_to_that_site_now_A": 2.37, "Pd_to_that_A": 3.28, "over_the_lowest_form_eV": {"r²SCAN": 0.59}}, {"form": "D", "Pd": {"height_A": 0.27, "neighbours_A": {"Al": [2.47, 2.56, 2.61, 2.62, 2.67]}, "next_atom_beyond_those_A": 3.03, "Voronoi_volume_A3": 19.8, "from_the_nearest_Al_site_A": 0.07}, "emptiest_Al_site_before_it_was_emptied": {"height_A": 1.26, "neighbours_A": {"Al": [2.56, 2.69, 2.75, 2.77, 2.77, 3.07], "Sc": [2.85, 2.85, 2.96, 2.96]}, "next_atom_beyond_those_A": 3.89, "Voronoi_volume_A3": 17.1}, "nearest_atom_to_that_site_now_A": 2.57, "Pd_to_that_A": 2.57, "over_the_lowest_form_eV": {"r²SCAN": 0.64}}, {"form": "E", "Pd": {"height_A": 0.41, "neighbours_A": {"Al": [2.47, 2.62, 2.63, 2.78, 2.79, 3.0, 3.02], "Sc": [2.78, 2.8, 2.85]}, "next_atom_beyond_those_A": 3.76, "Voronoi_volume_A3": 16.5, "from_the_nearest_Al_site_A": 2.13}, "emptiest_Al_site_before_it_was_emptied": {"height_A": 0.22, "neighbours_A": {"Al": [2.56, 2.6, 2.69, 2.76, 2.76, 2.86], "Sc": [3.07, 3.07, 3.31, 3.31]}, "next_atom_beyond_those_A": 3.94, "Voronoi_volume_A3": 18.8}, "nearest_atom_to_that_site_now_A": 2.03, "Pd_to_that_A": 2.14, "over_the_lowest_form_eV": {"r²SCAN": 1.13}}], "main_hops": [{"hop": 1, "between_forms": ["B", "E"], "atoms_that_move_A": [["Pd", 2.19]], "Pd_at_the_top": {"height_A": 0.25, "neighbours_A": {"Al": [2.44, 2.48, 2.53, 2.7], "Sc": [2.77, 2.88, 2.93]}, "next_atom_beyond_those_A": 3.11, "Voronoi_volume_A3": 17.3}, "top_over_its_two_ends_eV": {"r²SCAN": [1.22, 0.18]}, "top_over_the_lowest_form_eV": {"r²SCAN": 1.31}}, {"hop": 2, "between_forms": ["C", "D"], "atoms_that_move_A": [["Pd", 2.72], ["Al", 2.17]], "Pd_at_the_top": {"height_A": 0.28, "neighbours_A": {"Al": [2.58, 2.88, 3.07], "Sc": [2.66, 2.66]}, "next_atom_beyond_those_A": 3.29, "Voronoi_volume_A3": 21.4}, "top_over_its_two_ends_eV": {"r²SCAN": [1.5, 1.45]}, "top_over_the_lowest_form_eV": {"r²SCAN": 2.09}}], "lowest_route_along_[001]": {"hops_in_a_repeat": 6, "repeat_A": {"[001]": 4.09, "[1-20]": 0.0}, "highest_hop": 1, "migration_barrier_eV": {"r²SCAN": 1.31, "PBEsol": 1.06, "RPBE": 1.1}}, "lowest_route_along_[1-20]": {"hops_in_a_repeat": 26, "repeat_A": {"[001]": 0.0, "[1-20]": 9.14}, "highest_hop": 2, "migration_barrier_eV": {"r²SCAN": 2.09, "PBEsol": 1.93, "RPBE": 1.79}}}], "result": {"in the perfect crystal": {"migration_barrier_eV": {"r²SCAN": 1.36, "PBEsol": 1.43, "RPBE": 1.21}}, "along [001]": {"migration_barrier_eV": {"r²SCAN": 1.31, "PBEsol": 1.06, "RPBE": 1.1}}, "along [1-20]": {"migration_barrier_eV": {"r²SCAN": 2.09, "PBEsol": 1.93, "RPBE": 1.79}}, "segregation_energy_eV_negative_if_bound": {"r²SCAN": -1.77, "PBEsol": -1.7, "RPBE": -1.54}, "easiest_top_over_the_lowest_state_in_the_perfect_crystal_eV": {"r²SCAN": -0.47, "PBEsol": -0.64, "RPBE": -0.44}, "easiest_direction_less_the_perfect_crystal_eV": {"r²SCAN": -0.05, "PBEsol": -0.37, "RPBE": -0.11}, "agreement": "In PBEsol and RPBE the migration barrier is lower along the boundary. In r²SCAN the difference is within 0.05 eV of zero. They span 0.32 eV, or 86% of the largest.", "with_the_segregation_energy_counted": {"about": "That difference plus the segregation energy is the change in the activation energy of the flux that this defect carries, while it's dilute and in equilibrium with the perfect crystal. A strongly bound one soon fills its sites, and then gains less. Another defect may carry more.", "easiest_direction_less_the_perfect_crystal_eV": {"r²SCAN": -1.83, "PBEsol": -2.07, "RPBE": -1.65}, "agreement": "The methods agree on the sign. In r²SCAN, PBEsol and RPBE that flux has a lower activation energy along the boundary. They span 0.42 eV, or 20% of the largest."}, "log10_rates": {"about": "The common logarithm of (kT/h) exp(−E/kT), per second, with that migration barrier as E. The prefactor is assumed, and entropies and correlation are left out, so it may be off by a few powers of ten. It's for a defect that is already there.", "at_100_C": {"easiest direction": {"r²SCAN": -4.8, "PBEsol": -1.4, "RPBE": -2.0, "spread": 3.4}, "perfect crystal": {"r²SCAN": -5.5, "PBEsol": -6.4, "RPBE": -3.5, "spread": 2.9}}, "at_400_C": {"easiest direction": {"r²SCAN": 3.3, "PBEsol": 5.2, "RPBE": 4.9, "spread": 1.9}, "perfect crystal": {"r²SCAN": 3.0, "PBEsol": 2.4, "RPBE": 4.1, "spread": 1.7}}}}, "structures": {"of": "Pd in place of Al, with one Al vacancy, at the boundary, relaxed in r²SCAN", "cell_A": [[12.2598, 0.0, 0.0], [0.0, 9.1379, 0.0], [0.0, 0.0, 26.415]], "boundary_at_z_A": 13.21, "symbols": "Sc Sc Sc Sc Sc Sc Al Al Al Al Al Al Al Al Al Al Al Al Al Al Al Al Al Al Sc Sc Sc Sc Sc Sc Sc Sc Sc Sc Sc Sc Sc Sc Sc Sc Sc Sc Sc Sc Sc Sc Sc Sc Sc Sc Sc Sc Sc Sc Sc Sc Sc Sc Sc Sc Al Al Al Al Al Al Al Al Al Al Al Al Al Al Al Al Al Al Al Al Al Al Al Al Al Al Al Al Al Al Al Al Al Al Al Al Al Al Al Al Al Al Al Al Al Al Al Al Al Al Al Al Al Al Al Al Al Al Al Al Al Al Al Al Al Al Al Al Al Al Al Al Al Al Al Al Al Al Al Al Al Al Al Al Al Al Al Al Al Al Al Al Al Al Al Al Al Al Al Al Al Al Al Al Al Al Pd", "lowest_form_A": [[0.0, 8.48, 0.87], [0.0, 3.91, 25.54], [4.09, 8.48, 0.87], [4.09, 3.91, 25.54], [8.17, 8.48, 0.87], [8.17, 3.91, 25.54], [2.04, 1.54, 0.22], [2.04, 4.02, 1.26], [0.0, 2.27, 1.93], [0.0, 6.84, 24.49], [2.04, 8.59, 25.15], [2.04, 6.11, 26.2], [6.13, 1.54, 0.22], [6.13, 4.02, 1.26], [4.09, 2.27, 1.93], [4.09, 6.84, 24.49], [6.13, 8.59, 25.15], [6.13, 6.11, 26.2], [10.22, 1.54, 0.22], [10.22, 4.02, 1.26], [8.17, 2.27, 1.93], [8.17, 6.84, 24.49], [10.22, 8.59, 25.15], [10.22, 6.11, 26.2], [0.0, 5.03, 2.99], [-0.0, 1.4, 4.77], [0.0, 6.88, 6.63], [0.01, 3.21, 8.51], [0.02, 8.72, 10.31], [-0.05, 5.34, 12.37], [-0.05, 0.65, 14.1], [-0.01, 4.11, 16.09], [0.0, 7.76, 17.92], [0.0, 2.29, 19.78], [0.0, 5.95, 21.64], [-0.0, 0.45, 23.42], [4.09, 5.03, 2.99], [4.09, 1.4, 4.77], [4.08, 6.88, 6.64], [4.09, 3.21, 8.52], [4.08, 8.73, 10.32], [4.12, 5.36, 12.37], [4.12, 0.6, 14.1], [4.14, 4.1, 16.02], [4.08, 7.76, 17.92], [4.08, 2.29, 19.77], [4.08, 5.95, 21.64], [4.08, 0.45, 23.42], [8.17, 5.03, 2.99], [8.17, 1.4, 4.77], [8.17, 6.88, 6.63], [8.16, 3.22, 8.52], [8.17, 8.73, 10.29], [8.18, 5.32, 12.34], [8.18, 0.63, 14.1], [8.13, 4.1, 16.06], [8.16, 7.75, 17.94], [8.16, 2.29, 19.79], [8.17, 5.95, 21.64], [8.17, 0.45, 23.42], [2.04, 6.92, 2.27], [2.04, 0.47, 2.88], [0.0, 7.8, 3.85], [2.04, 3.21, 3.9], [2.04, 5.94, 4.84], [2.04, 8.7, 5.68], [-0.0, 4.13, 5.74], [2.04, 2.31, 6.64], [0.01, 0.49, 7.55], [2.04, 5.04, 7.6], [2.04, 7.82, 8.44], [2.05, 1.4, 9.38], [0.0, 5.94, 9.41], [2.05, 4.11, 10.5], [2.04, 6.79, 10.95], [0.04, 2.38, 11.4], [2.05, 0.74, 12.05], [2.03, 7.66, 13.38], [2.06, 5.14, 14.39], [0.01, 6.88, 15.11], [2.05, 2.23, 15.31], [2.05, 8.68, 16.03], [0.02, 1.36, 17.0], [2.05, 5.93, 17.02], [2.05, 3.2, 17.93], [2.04, 0.45, 18.83], [0.01, 5.02, 18.86], [2.04, 6.85, 19.77], [-0.0, 8.68, 20.68], [2.04, 4.11, 20.72], [2.04, 1.36, 21.58], [2.04, 7.77, 22.51], [-0.0, 3.22, 22.57], [2.04, 5.03, 23.54], [2.04, 2.35, 24.15], [6.13, 6.93, 2.27], [6.13, 0.47, 2.88], [4.09, 7.8, 3.85], [6.13, 3.21, 3.9], [6.13, 5.94, 4.84], [6.13, 8.71, 5.68], [4.09, 4.12, 5.74], [6.12, 2.31, 6.65], [4.08, 0.49, 7.56], [6.13, 5.04, 7.6], [6.12, 7.83, 8.43], [6.12, 1.41, 9.4], [4.08, 5.94, 9.43], [6.12, 4.14, 10.44], [6.13, 6.82, 10.97], [4.08, 2.39, 11.46], [6.13, 0.67, 12.04], [6.15, 3.22, 13.17], [6.14, 7.55, 13.42], [4.09, 6.85, 15.08], [6.13, 2.13, 15.48], [6.13, 8.66, 16.07], [4.05, 1.36, 17.0], [6.13, 5.94, 16.98], [6.13, 3.23, 17.95], [6.12, 0.46, 18.82], [4.08, 5.02, 18.84], [6.12, 6.84, 19.76], [4.09, 8.68, 20.68], [6.12, 4.12, 20.74], [6.12, 1.36, 21.58], [6.12, 7.76, 22.52], [4.08, 3.22, 22.57], [6.13, 5.03, 23.54], [6.13, 2.35, 24.15], [10.22, 6.93, 2.27], [10.22, 0.47, 2.88], [8.17, 7.81, 3.85], [10.21, 3.21, 3.9], [10.22, 5.94, 4.84], [10.22, 8.71, 5.68], [8.17, 4.13, 5.74], [10.22, 2.31, 6.64], [8.17, 0.49, 7.55], [10.22, 5.05, 7.59], [10.22, 7.83, 8.42], [10.22, 1.41, 9.36], [8.17, 5.95, 9.4], [10.22, 4.14, 10.39], [10.21, 6.82, 10.95], [8.15, 2.36, 11.36], [10.22, 0.65, 11.97], [10.21, 3.1, 13.05], [10.21, 7.66, 13.4], [10.18, 5.21, 14.46], [8.14, 6.87, 15.11], [10.2, 2.18, 15.48], [10.2, 8.65, 16.05], [8.18, 1.35, 17.03], [10.2, 5.93, 17.07], [10.21, 3.21, 17.99], [10.22, 0.46, 18.83], [8.16, 5.02, 18.86], [10.21, 6.85, 19.78], [8.17, 8.68, 20.68], [10.21, 4.11, 20.73], [10.22, 1.36, 21.58], [10.21, 7.76, 22.52], [8.17, 3.22, 22.57], [10.21, 5.03, 23.54], [10.21, 2.35, 24.15], [2.04, 3.1, 12.99]], "top_of_the_easiest_route_A": [[0.0, 8.48, 0.87], [0.0, 3.91, 25.54], [4.09, 8.48, 0.87], [4.09, 3.91, 25.54], [8.17, 8.48, 0.87], [8.17, 3.91, 25.54], [2.04, 1.54, 0.22], [2.04, 4.02, 1.26], [0.0, 2.27, 1.93], [0.0, 6.84, 24.49], [2.04, 8.59, 25.15], [2.04, 6.11, 26.2], [6.13, 1.54, 0.22], [6.13, 4.02, 1.26], [4.09, 2.27, 1.93], [4.09, 6.84, 24.49], [6.13, 8.59, 25.15], [6.13, 6.11, 26.2], [10.22, 1.54, 0.22], [10.22, 4.02, 1.26], [8.17, 2.27, 1.93], [8.17, 6.84, 24.49], [10.22, 8.59, 25.15], [10.22, 6.11, 26.2], [0.0, 5.04, 2.99], [0.01, 1.41, 4.78], [0.01, 6.9, 6.62], [0.02, 3.22, 8.51], [0.07, 8.74, 10.38], [-0.08, 5.36, 12.34], [-0.1, 0.53, 14.12], [-0.02, 4.09, 16.15], [-0.01, 7.73, 17.92], [-0.01, 2.27, 19.78], [-0.01, 5.94, 21.64], [-0.0, 0.44, 23.42], [4.09, 5.04, 2.99], [4.09, 1.41, 4.78], [4.09, 6.89, 6.63], [4.1, 3.24, 8.47], [4.08, 8.7, 10.48], [4.11, 5.54, 12.32], [4.09, 0.38, 14.19], [4.07, 4.09, 16.14], [4.08, 7.74, 17.9], [4.08, 2.27, 19.77], [4.08, 5.94, 21.64], [4.08, 0.45, 23.42], [8.18, 5.04, 2.99], [8.18, 1.41, 4.78], [8.18, 6.89, 6.62], [8.18, 3.21, 8.48], [8.13, 8.74, 10.33], [8.23, 5.36, 12.34], [8.22, 0.54, 14.12], [8.13, 4.06, 16.1], [8.15, 7.74, 17.92], [8.15, 2.27, 19.77], [8.16, 5.94, 21.64], [8.17, 0.44, 23.42], [2.05, 6.93, 2.27], [2.05, 0.48, 2.88], [0.0, 7.81, 3.85], [2.05, 3.22, 3.9], [2.05, 5.95, 4.84], [2.05, 8.72, 5.69], [0.01, 4.14, 5.74], [2.05, 2.31, 6.66], [0.02, 0.49, 7.58], [2.05, 5.06, 7.61], [2.06, 7.85, 8.46], [2.09, 1.43, 9.46], [-0.02, 5.96, 9.38], [2.07, 4.08, 10.52], [2.02, 6.72, 10.9], [-0.04, 2.38, 11.36], [2.09, 1.08, 12.28], [2.01, 7.66, 13.28], [2.03, 4.99, 14.33], [0.02, 6.81, 15.1], [2.01, 2.19, 15.25], [2.02, 8.65, 16.05], [0.02, 1.33, 16.99], [2.03, 5.91, 17.01], [2.03, 3.16, 17.94], [2.04, 0.43, 18.83], [-0.0, 5.01, 18.88], [2.04, 6.84, 19.77], [-0.01, 8.67, 20.68], [2.04, 4.1, 20.73], [2.04, 1.35, 21.58], [2.04, 7.76, 22.52], [-0.01, 3.21, 22.57], [2.04, 5.02, 23.54], [2.04, 2.34, 24.15], [6.13, 6.93, 2.26], [6.13, 0.48, 2.88], [4.09, 7.81, 3.85], [6.13, 3.22, 3.9], [6.13, 5.95, 4.84], [6.13, 8.72, 5.68], [4.09, 4.14, 5.73], [6.13, 2.31, 6.64], [4.09, 0.49, 7.59], [6.14, 5.06, 7.59], [6.12, 7.86, 8.44], [6.12, 1.43, 9.43], [4.1, 5.96, 9.39], [6.17, 4.14, 10.43], [6.17, 6.78, 10.9], [4.18, 2.42, 11.23], [6.13, 0.91, 12.23], [6.15, 7.61, 13.32], [6.09, 4.92, 14.28], [4.07, 6.78, 15.09], [6.05, 2.28, 14.98], [6.12, 8.67, 16.04], [4.08, 1.34, 16.97], [6.11, 5.91, 17.0], [6.11, 3.16, 17.92], [6.11, 0.43, 18.84], [4.07, 5.01, 18.87], [6.11, 6.83, 19.77], [4.08, 8.66, 20.68], [6.12, 4.1, 20.72], [6.12, 1.35, 21.58], [6.12, 7.76, 22.52], [4.08, 3.21, 22.57], [6.12, 5.02, 23.54], [6.12, 2.34, 24.15], [10.22, 6.93, 2.26], [10.22, 0.47, 2.88], [8.18, 7.81, 3.84], [10.22, 3.22, 3.9], [10.22, 5.95, 4.83], [10.22, 8.72, 5.69], [8.18, 4.14, 5.73], [10.23, 2.31, 6.65], [8.17, 0.49, 7.55], [10.23, 5.05, 7.57], [10.23, 7.85, 8.43], [10.23, 1.42, 9.4], [8.2, 5.96, 9.37], [10.22, 4.16, 10.35], [10.21, 6.86, 10.93], [8.17, 2.38, 11.35], [10.2, 0.6, 11.98], [10.2, 3.08, 13.02], [10.2, 7.58, 13.4], [10.2, 5.15, 14.48], [8.12, 6.8, 15.1], [10.19, 2.16, 15.47], [10.2, 8.62, 16.07], [8.1, 1.34, 16.97], [10.19, 5.91, 17.08], [10.19, 3.19, 17.99], [10.2, 0.44, 18.81], [8.14, 5.01, 18.86], [10.2, 6.84, 19.78], [8.16, 8.67, 20.68], [10.2, 4.1, 20.74], [10.2, 1.35, 21.57], [10.21, 7.76, 22.52], [8.16, 3.21, 22.56], [10.21, 5.02, 23.54], [10.21, 2.34, 24.15], [3.46, 3.09, 13.46]]}, "run_times": ["search for forms and paths on the learned potential PET-MAD (167 atoms): 3,305 s on 16 vCPUs (AMD EPYC).", "r²SCAN relaxations of forms, paths and saddles in the DFT code, 8 runs (167 atoms): 10 to 57 s each on one H100.", "force constants on the learned potential PET-MAD, from which DFT's optimiser starts, 7 runs (167 atoms): 52 to 269 s each on 8 vCPUs (AMD EPYC, Intel Xeon).", "search for forms and paths on the learned potential PET-MAD, 10 runs (107 to 167 atoms): 2 to 308 s each on 8 vCPUs (AMD EPYC, Intel Xeon).", "r²SCAN single point, with a search for lower electronic states, in the DFT code, 7 runs (167 atoms): 27 to 34 s each on one H100.", "PBEsol stresses of the perfect crystal, for its lattice, in the DFT code (4 atoms): 5 s on 16 vCPUs (AMD EPYC).", "PBEsol single point, with a search for lower electronic states, in the DFT code, 4 runs (167 to 168 atoms): 19 to 24 s each on one H100.", "RPBE stresses of the perfect crystal, for its lattice, in the DFT code (4 atoms): 5 s on 16 vCPUs (AMD EPYC).", "RPBE single point, with a search for lower electronic states, in the DFT code, 4 runs (167 to 168 atoms): 19 to 21 s each on one H100.", "r²SCAN single point, with a search for lower electronic states, in the DFT code (168 atoms): 586 s on 16 vCPUs (Intel Xeon).", "r²SCAN relaxations of forms, paths and saddles in the DFT code, 9 runs (107 atoms): 135 to 575 s each on 8 vCPUs (AMD EPYC 9755).", "r²SCAN single point, with a search for lower electronic states, in the DFT code, 7 runs (107 to 108 atoms): 280 to 413 s each on 8 vCPUs (AMD EPYC, AMD EPYC 9755).", "PBEsol single point, with a search for lower electronic states, in the DFT code, 4 runs (107 to 108 atoms): 115 to 142 s each on 8 vCPUs (AMD EPYC, AMD EPYC 9755).", "RPBE single point, with a search for lower electronic states, in the DFT code, 4 runs (107 to 108 atoms): 105 to 196 s each on 8 vCPUs (AMD EPYC, AMD EPYC 9755)."]}